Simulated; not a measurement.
{"material": "Pnma SrZrO₃(010) on C2/m Al₂O₃(100)", "family": "junctions of semiconductors and insulators", "design": {"substrate": "Al2O3 C2/m", "film": "SrZrO3", "fit": 1}, "method": "One abrupt interface between two stoichiometric slabs in vacuum, at 0 K, with the film strained to the substrate. Indices are on the axes of each space group's standard setting. Each crystal was relaxed beforehand in r²SCAN+rVV10 in VASP. The learned potential PET-MAD ranked its faces and endings, and with D3 chose the arrangement, and but for magnetic metals and some other magnets set the film's thinning and inner displacements and each slab's far face, which DFT holds as they are. r²SCAN+rVV10 in our DFT code (PAW, 480 eV, dipole correction) relaxed up to 6 Å on each side of the interface, and the same atoms of each slab alone, for up to three pairs of endings. The values are those of the pair with the highest work of separation less the cost of its two cuts, which is the potential's less what the bare slabs gain in DFT. Band edges are those of the unstrained bulk crystals in HSE06, plus any spin–orbit shift from r²SCAN in VASP, lined up by the atoms' potentials in each slab's middle, and followed to the interface along any field there.", "check_against_measurements": {"summary": "The valence offsets were compared with published measurements on 103 pairs, whatever face was measured, and the conduction offsets on 40, many of them derived from measured gaps. They were 0.91 and 0.93 eV off (root mean square). Half of the valence offsets were within 0.38 eV, but 19 missed by over 1 eV, and the worst by 3.9 eV. Sorted afterwards, those with a face that is said to be made neutral by a partly filled plane, or with a warning of a field, did no better than predicting no change, and those with a gap of over 6 eV were about 1.2 eV off. The work and the dipole are unchecked. About a fifth of the library was added after this comparison: most of its magnets, ordered alloys and semimetals, every crystal of over 24 atoms, and those with Pr, Nd or a noble gas.", "properties": {"valence offset": {"bar": "missed, with a mean error in a change of 0.92 eV, against a bar of 0.35 and 1.76 for predicting no change", "least_change_taken_as_resolved": "0.95 eV"}, "conduction offset": {"bar": "missed, with a mean error in a change of 0.70 eV, against a bar of 0.35 and 1.42 for predicting no change", "least_change_taken_as_resolved": "0.95 eV"}}}, "known_limit": "Our DFT code often warns that a k-mesh, which is shifted off Γ, lacks the crystal's symmetry. For 107 bulk crystals with that warning, the HSE06 gaps were within 0.1 eV of VASP's. Its effect on the slabs is untested.", "warnings": ["Nothing tests how far the two crystals would react in time, or whether this interface could be grown. Other faces, endings or oxygen contents can give very different values."], "substrate": {"formula": "Al2O3", "space_group": "C2/m", "lattice_lengths_A": [11.754, 2.903, 5.61], "face": "(100)", "cells_in_the_ending": 1, "outer_planes_before_relaxing": "AlO₂, Al at 0.9 Å, O₂ at 2.0 Å", "on_the_relaxed_bare_face": "each element's outermost atom lies at a depth of 0.0 Å for O and 0.3 Å for Al", "hse06_gap_eV": 6.64, "r2scan_rvv10_gap_without_spin_orbit_coupling_eV": 5.57, "spin_orbit_coupling_included": false, "bare_ionisation_energy_eV": 7.94, "bare_electron_affinity_eV": 1.3}, "film": {"formula": "SrZrO3", "space_group": "Pnma", "lattice_lengths_A": [5.826, 8.203, 5.782], "face": "(010)", "cells_in_the_ending": 1, "outer_planes_before_relaxing": "O₂, Zr₂ at 0.3 Å, O₂ at 0.6 Å, Sr₂O₂ at 2.4 Å", "on_the_relaxed_bare_face": "each element's outermost atom lies at a depth of 0.0 Å for O, 0.3 Å for Zr and 2.2 Å for Sr", "note": "The lattice lengths are the unstrained crystal's, and the bare levels the strained film's.", "hse06_gap_eV": 5.3, "r2scan_rvv10_gap_without_spin_orbit_coupling_eV": 4.28, "spin_orbit_coupling_included": true, "bare_ionisation_energy_eV": 6.83, "bare_electron_affinity_eV": 1.52}, "fit": "1 cell of SrZrO₃(010) on 2 of Al₂O₃(100), with [001] along [001], in 32.6 Å² and 130 atoms; the film is strained by −0.4% and −3.0% in the plane and +1.3% along its normal", "values": {"valence_offset_eV": -0.13, "conduction_offset_eV": -1.47, "work_of_separation_J_per_m2": 2.01, "shortest_distance_across_A": 1.93, "interface_dipole_eV": -1.25, "alignment": "between types I and II, as the two valence edges are nearly level"}, "standard_errors": {}, "definitions": {"valence_offset_eV": "The film's valence edge less the substrate's.", "conduction_offset_eV": "The film's conduction edge less the substrate's.", "work_of_separation_J_per_m2": "The energy to part the interface into two relaxed slabs, with the film still strained.", "shortest_distance_across_A": "The shortest distance between an atom of the substrate and one of the film.", "interface_dipole_eV": "How far joining raises the film's levels against the substrate's, from where a common vacuum level puts them."}, "search": ["the learned potential PET-MAD, with D3's dispersion, relaxed 32 placings of 2 pairs of endings, and has a work of separation of 2.03 J/m² for this one", "Al₂O₃ ends, before relaxing and in one cell of its face, in AlO₂, Al at 0.9 Å, O₂ at 2.0 Å", "SrZrO₃ ends, before relaxing and in one cell of its face, in O₂, Zr₂ at 0.3 Å, O₂ at 0.6 Å, Sr₂O₂ at 2.4 Å"], "other_endings": ["in the same DFT with SrZrO₃ ending in Sr₂O₂, O₂ at 1.7 Å, Zr₂ at 2.1 Å, O₂ at 2.4 Å, which ranks 1.14 J/m² behind: valence offset +0.76 eV, conduction offset −0.58 eV, dipole −2.06 eV and work of separation 0.87 J/m², with a bare ionisation energy of 5.12 eV for SrZrO₃ and O–Al nearest across (its joined cell's furthest atom, of Al, moved 0.34 Å; less sure, for a field in a slab)"], "bonding": "shortest distance across 1.93 Å (O–Al, the film's atom first); contacts within 1.17 times their covalent radii and 0.7 Å of both atoms' shortest: O–Al 6.1 per nm² at 1.93 Å, Zr–O 6.1 per nm² at 2.21–2.22 Å", "structure": {"cell_A": [[0.0, 5.61, 0.0], [-5.806, 0.0, 0.0], [0.0, 0.0, 56.0]], "symbols": "O O Al Al O O Al Al O O O O Al Al O O Al Al O O O O Al Al O O Al Al O O O O Al Al O O Al Al O O O O Al Al O O Al Al O O O O Al Al O O Al Al O O O O Al Al O O Al Al O O O O Al Al O O Al Al O O Sr Sr O O O O Zr Zr O O Sr Sr O O O O Zr Zr O O Sr Sr O O O O Zr Zr O O Sr Sr O O O O Zr Zr O O Sr Sr O O O O Zr Zr O O", "substrate_atoms": 80, "positions_from_the_learned_potential_A": [[-1.45, 1.14, 7.07], [-1.45, 4.31, 7.09], [-2.9, 5.53, 7.33], [-1.45, 2.72, 7.91], [-2.9, 2.7, 8.92], [-2.9, 5.56, 9.15], [-1.45, 5.52, 10.11], [-2.9, 2.8, 10.8], [-1.45, 3.97, 10.9], [-1.45, 1.45, 11.0], [-2.9, 2.64, 12.75], [-0.0, 0.11, 12.88], [-1.45, 1.28, 12.92], [-2.9, 4.16, 13.69], [-1.45, 4.11, 14.67], [-1.45, 1.41, 14.78], [-2.9, 1.36, 15.76], [-1.45, 4.23, 16.53], [-2.9, 5.41, 16.57], [-0.0, 2.88, 16.7], [-1.45, 4.06, 18.45], [-1.45, 1.53, 18.58], [-2.9, 2.71, 18.62], [-1.45, 5.59, 19.39], [-2.9, 5.54, 20.37], [-2.9, 2.83, 20.48], [-1.45, 2.78, 21.46], [-2.9, 0.05, 22.23], [-1.45, 1.23, 22.27], [-1.45, 4.31, 22.4], [-2.9, 5.49, 24.16], [-5.8, 2.94, 24.27], [-1.45, 4.12, 24.31], [-2.9, 1.4, 25.11], [-1.45, 1.38, 26.09], [-1.45, 4.23, 26.17], [-0.0, 4.29, 27.13], [-1.44, 1.41, 27.99], [-5.8, 2.79, 28.13], [-0.01, 0.2, 27.99], [-4.35, 1.14, 7.07], [-4.35, 4.31, 7.09], [-5.81, 5.53, 7.33], [-4.35, 2.72, 7.91], [-5.81, 2.7, 8.92], [-5.8, 5.56, 9.15], [-4.35, 5.52, 10.11], [-5.8, 2.8, 10.8], [-4.35, 3.97, 10.9], [-4.35, 1.45, 11.0], [-5.81, 2.64, 12.75], [-2.9, 0.11, 12.88], [-4.35, 1.28, 12.92], [0.0, 4.16, 13.69], [-4.35, 4.11, 14.67], [-4.35, 1.41, 14.78], [0.0, 1.36, 15.76], [-4.35, 4.23, 16.53], [0.0, 5.41, 16.57], [-2.9, 2.88, 16.7], [-4.35, 4.06, 18.45], [-4.35, 1.53, 18.58], [0.0, 2.71, 18.62], [-4.35, 5.59, 19.39], [0.0, 5.54, 20.37], [0.0, 2.83, 20.48], [-4.35, 2.78, 21.46], [0.0, 0.05, 22.23], [-4.35, 1.23, 22.27], [-4.35, 4.31, 22.4], [-5.8, 5.48, 24.16], [-2.9, 2.95, 24.27], [-4.35, 4.12, 24.31], [-5.8, 1.4, 25.1], [-4.35, 1.37, 26.1], [-4.35, 4.23, 26.17], [-2.9, 4.13, 27.13], [-4.35, 1.38, 27.99], [-2.91, 2.59, 27.96], [-2.89, 0.01, 28.14], [-5.55, 0.07, 48.82], [-2.65, 2.74, 48.81], [-3.06, 0.32, 48.93], [-0.15, 2.49, 48.93], [-4.03, 3.88, 47.13], [-1.12, 4.54, 47.13], [-5.79, 2.82, 46.9], [-2.88, 5.6, 46.9], [-1.77, 1.73, 46.62], [-4.67, 1.08, 46.62], [-0.2, 0.04, 44.78], [-3.11, 2.77, 44.77], [-2.77, 5.25, 44.78], [-5.68, 3.17, 44.78], [-4.6, 1.15, 43.03], [-1.69, 1.66, 43.02], [-2.89, 0.0, 42.72], [-5.8, 2.81, 42.72], [-1.19, 4.47, 42.41], [-4.09, 3.95, 42.42], [-5.59, 5.57, 40.64], [-2.68, 2.85, 40.64], [-3.02, 0.39, 40.64], [-0.09, 2.43, 40.64], [-4.09, 3.95, 38.87], [-1.19, 4.47, 38.88], [-5.8, 2.81, 38.56], [-2.89, 0.0, 38.56], [-1.7, 1.66, 38.26], [-4.6, 1.15, 38.25], [-0.2, 0.05, 36.49], [-3.1, 2.76, 36.48], [-2.77, 5.23, 36.49], [-5.69, 3.18, 36.49], [-4.59, 1.15, 34.75], [-1.69, 1.66, 34.75], [-2.9, 0.0, 34.42], [-5.8, 2.8, 34.42], [-1.19, 4.46, 34.1], [-4.1, 3.96, 34.11], [-5.62, 5.55, 32.33], [-2.72, 2.86, 32.32], [-2.97, 0.44, 32.36], [-0.06, 2.37, 32.35], [-4.24, 4.14, 30.74], [-1.34, 4.27, 30.74], [-5.74, 2.83, 30.34], [-2.84, 5.58, 30.34], [-1.47, 1.46, 29.92], [-4.36, 1.35, 29.92]], "relaxed_positions_A": [[-1.45, 1.14, 7.07], [-1.45, 4.31, 7.09], [-2.9, 5.53, 7.33], [-1.45, 2.72, 7.91], [-2.9, 2.7, 8.92], [-2.9, 5.56, 9.15], [-1.45, 5.52, 10.11], [-2.9, 2.8, 10.8], [-1.45, 3.97, 10.9], [-1.45, 1.45, 11.0], [-2.9, 2.64, 12.75], [0.0, 0.11, 12.88], [-1.45, 1.28, 12.92], [-2.9, 4.16, 13.69], [-1.45, 4.11, 14.67], [-1.45, 1.41, 14.78], [-2.9, 1.36, 15.76], [-1.45, 4.23, 16.53], [-2.9, 5.41, 16.57], [0.0, 2.88, 16.7], [-1.45, 4.06, 18.45], [-1.45, 1.53, 18.58], [-2.9, 2.71, 18.62], [-1.45, 5.59, 19.39], [-2.9, 5.54, 20.37], [-2.9, 2.83, 20.48], [-1.45, 2.78, 21.46], [-2.9, 0.05, 22.23], [-1.45, 1.23, 22.27], [-1.45, 4.31, 22.4], [-2.9, 5.49, 24.16], [-5.8, 2.94, 24.28], [-1.45, 4.12, 24.32], [-2.9, 1.4, 25.12], [-1.45, 1.37, 26.11], [-1.45, 4.23, 26.17], [-0.0, 4.29, 27.14], [-1.45, 1.41, 28.01], [-5.8, 2.78, 28.13], [-0.01, 0.2, 28.0], [-4.35, 1.14, 7.07], [-4.35, 4.31, 7.09], [-5.81, 5.53, 7.33], [-4.35, 2.72, 7.91], [-5.81, 2.7, 8.92], [-5.8, 5.56, 9.15], [-4.35, 5.52, 10.11], [-5.8, 2.8, 10.8], [-4.35, 3.97, 10.9], [-4.35, 1.45, 11.0], [-5.81, 2.64, 12.75], [-2.9, 0.11, 12.88], [-4.35, 1.28, 12.92], [0.0, 4.16, 13.69], [-4.35, 4.11, 14.67], [-4.35, 1.41, 14.78], [0.0, 1.36, 15.76], [-4.35, 4.23, 16.53], [0.0, 5.41, 16.57], [-2.9, 2.88, 16.7], [-4.35, 4.06, 18.45], [-4.35, 1.53, 18.58], [0.0, 2.71, 18.62], [-4.35, 5.59, 19.39], [0.0, 5.54, 20.37], [0.0, 2.83, 20.48], [-4.35, 2.78, 21.46], [0.0, 0.05, 22.23], [-4.35, 1.23, 22.27], [-4.35, 4.31, 22.4], [-5.81, 5.48, 24.16], [-2.9, 2.95, 24.29], [-4.35, 4.12, 24.32], [-5.8, 1.4, 25.12], [-4.35, 1.37, 26.11], [-4.36, 4.23, 26.17], [-2.9, 4.13, 27.14], [-4.35, 1.38, 28.01], [-2.91, 2.59, 27.97], [-2.89, 0.01, 28.14], [-5.56, 0.08, 48.84], [-2.66, 2.74, 48.83], [-3.07, 0.32, 48.95], [-0.16, 2.49, 48.95], [-4.04, 3.88, 47.14], [-1.13, 4.54, 47.15], [-5.8, 2.82, 46.92], [-2.89, 5.6, 46.92], [-1.78, 1.73, 46.64], [-4.68, 1.08, 46.64], [-0.21, 0.04, 44.79], [-3.12, 2.77, 44.79], [-2.78, 5.25, 44.8], [-5.69, 3.17, 44.8], [-4.61, 1.15, 43.05], [-1.71, 1.66, 43.04], [-2.9, 0.0, 42.74], [-5.81, 2.81, 42.73], [-1.2, 4.47, 42.43], [-4.1, 3.95, 42.44], [-5.6, 5.57, 40.66], [-2.7, 2.85, 40.66], [-3.03, 0.39, 40.66], [-0.1, 2.43, 40.66], [-4.1, 3.95, 38.88], [-1.2, 4.47, 38.89], [-5.81, 2.81, 38.58], [-2.9, 0.0, 38.58], [-1.71, 1.66, 38.28], [-4.61, 1.15, 38.27], [-0.21, 0.05, 36.5], [-3.11, 2.76, 36.5], [-2.78, 5.23, 36.5], [-5.7, 3.19, 36.5], [-4.6, 1.15, 34.76], [-1.7, 1.66, 34.76], [-2.9, 0.01, 34.44], [-5.81, 2.8, 34.44], [-1.21, 4.45, 34.11], [-4.11, 3.96, 34.12], [-5.63, 5.56, 32.34], [-2.73, 2.86, 32.34], [-2.97, 0.44, 32.37], [-0.07, 2.37, 32.36], [-4.25, 4.15, 30.76], [-1.35, 4.27, 30.76], [-5.75, 2.84, 30.35], [-2.85, 5.58, 30.36], [-1.46, 1.45, 29.93], [-4.36, 1.36, 29.93]], "largest_force_eV_per_A": 0.022}, "run_times": ["structure search with the learned potential PET-MAD and D3 (130 atoms): 292 s on 16 vCPUs (AMD EPYC).", "r²SCAN+rVV10 potentials and edges of a bulk crystal in our DFT code, 2 runs (10 to 20 atoms): 5 to 7 s each on 16 vCPUs (AMD EPYC, Intel Xeon).", "HSE06 band edges of a bulk crystal in our DFT code (10 atoms): 27 s on 16 vCPUs (Intel Xeon).", "HSE06 band edges of a bulk crystal in our DFT code (20 atoms): 8 s on 60 vCPUs (AMD EPYC).", "r²SCAN+rVV10 relaxation of a slab in our DFT code, 5 runs (50 to 130 atoms): 37 to 491 s each on 16 vCPUs (AMD EPYC, Intel Xeon).", "r²SCAN+rVV10 single point of a slab in our DFT code, 5 runs (50 to 130 atoms): 17 to 84 s each on 16 vCPUs (AMD EPYC)."]}